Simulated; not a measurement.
{"formula": "Fr2ZnF6", "space_group": "Fm-3m", "property": "magnetic ground state among collinear orders", "method": {"name": "r²SCAN", "program": "dft", "known_error": "On insulators without a U in our tests, it told rightly whether a magnet has a net moment or is an antiferromagnet in 124 of 135, missed measured ordered moments by 0.4 μB on average, and gave an order to 9 of 22 that really have none."}, "notes": ["The moments are spins alone, and a site's is that within a sphere whose radius is about 0.4 of its atom's shortest bond.", "The values with spin–orbit coupling rest on a further run, with no atom moved and the spins started along c. All the others leave it out.", "Nearly all the compounds of Fr from which the hull is built are copies of like elements' compounds, so a missing competing phase is likelier than usual.", "With spin–orbit coupling a gap in r²SCAN is usually too narrow, so it needn't be nearer the real one than the gap without."], "caution": "Some of these results are doubtful; see the notes after them.", "values": {"magnetic_order": "antiferromagnetic", "kind_of_order_is_decided_in_this_method": false, "net_moment_μB_per_formula_unit": 0.0, "site_moments_μB": {"Zn": [0.44, -0.44], "F": [0.25, -0.25]}, "with_spin_orbit": {"sizes_of_spin_moments_μB": {"Zn": 0.44, "F": 0.25}}, "without_it_on_the_same_k_points": {"sizes_of_spin_moments_μB": {"Zn": 0.44, "F": 0.25}}, "list_of_orders": [{"order": "the ground state's order (spins opposed in 2/3 of the Zn–Zn pairs at 6.48 Å)", "energy_meV_per_magnetic_atom": -0.5}, {"order": "spins opposed in half of the Zn–Zn pairs at 6.48 Å", "energy_meV_per_magnetic_atom": -0.4}, {"order": "parallel spins", "energy_meV_per_magnetic_atom": 0}, {"order": "no moments", "energy_meV_per_magnetic_atom": 691}]}, "structure": {"cell": {"a": 9.167}, "sites": [["Fr", "8c", 0.25, 0.25, 0.25], ["Zn", "4a", 0, 0, 0], ["F", "24e", 0.2047, 0, 0]], "relaxed_in": "r²SCAN", "starting_structure": "a guess, made by putting other elements into another crystal's structure, with its cell estimated from like compounds, by learned potentials and a fit to DFT's volumes"}, "ground_state": {"method": "r²SCAN", "program": "dft", "energy_above_hull_meV_per_atom": 0}, "notes_on_the_results": {"notes": ["By their coarse meshes of k-points, the list's energies can be several meV off.", "The lowest orders that were compared lie within 1 meV per magnetic atom of each other, so in this method the crystal would order only below about 10 K, if at all, unless other pairs of spins couple more strongly.", "The magnetic order is undecided, since the lowest states are too close to rank with confidence. One of them has a net moment of 2.0 μB per formula unit, and the values are for another. Spins are opposed in 2/3 of the Zn–Zn pairs at 6.48 Å and in none at 9.17 Å. The spins form alternating (100) layers, 4.6 Å apart. With its spins parallel, the net moment is 2.00 μB per formula unit, which counts the spin outside the spheres too.", "This is the lowest state found from four collinear starts. The list's distances and energies, per Zn, are from rougher runs with fewer k-points, on the structure relaxed from parallel spins. With the full k-points, and relaxed only where that promised a gain, this state lies 0.4 meV per Zn below parallel spins. Relaxing this order promised next to no gain, so its structure is the one to which the parallel start relaxed. The gap depends on the order: in r²SCAN and on the same k-points, another state, with a net moment of 2.0 μB per formula unit, has a gap that is 0.09 eV narrower. In the list, the state at +691 is a metal.", "At its size, the gap in r²SCAN is typically 20 to 40% too narrow, by our tests, and can be under half the real one."]}}